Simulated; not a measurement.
{"what": "One Ar atom of 25 eV hits fluorinated monoclinic HfO₂(-111), with 18.3 F per nm², at 30° from the normal, as an ion from a plasma would", "aimed_at": "point 1 of an evenly scattered sequence, travelling at 198° from the x axis", "series": "Other records change one of the energy, the projectile, the angle, the aim and the surface.", "method": "Born–Oppenheimer dynamics on r²SCAN forces from plane-wave PAW DFT in VASP, at a cutoff of 400 eV, with the PAW files F_GW_new, Hf_sv_GW, O_GW_new and Ar_GW, the Γ point, Gaussian smearing of 0.08 eV and no dipole correction. Our script moved the atoms by velocity Verlet, with a varying time step. The slab was relaxed in r²SCAN, to forces of 0.04 eV/Å, and starts at rest, with no thermal or zero-point motion. The Ar arrives as a neutral atom with 25 eV far from the surface, and stands for an ion that has been neutralised on its way in. The atoms at the slab's back are on weak springs, with friction and a mass of at least 16 daltons, so that they take up the shock as a deep solid would. Atoms over 4.6 Å to the side of the first contact have a weaker friction, which takes up what would have spread sideways, unless the projectile has touched them or they're off their sites. Spin-polarised states are tried as atoms come loose. They're also tried every 70 steps while a bond is broken. From 192 fs on, up to 32 more trials come every four steps while a recoil of B, C, N, O, S, Se, Mo or W that has been torn from its bonds has no moment, or has come back with a high spin (when a lower one is tried), and up to 20 of them every ten steps while a bond is broken and there's no spin. A torn recoil counts as loose. If a trial's state is lower, and the atom or group that gains the moment is loose, that gets the difference back as motion, having been pulled back by too high a state. Otherwise the difference is lost. Whatever comes clear of the slab is taken out of the cell, and its energy is corrected for the rest of its way by calculating it and the slab apart. The run ends 60 fs after the last atom had 1 eV or was on its way out, or at a limit of time or steps. It goes on for up to 510 fs after the hardest collision while a halogen, or a projectile heavier than He, is driven in and most of the energy is potential, since it may then rebound. If a bond has changed, an atom other than H is over 2 Å from its place, or the slab has gained or lost an atom, it's then relaxed with its back held, which is a sudden quench.", "surface": "The slab was cut from the bulk crystal, with 3 trilayers, of which the lowest is held. Some of the top layer's O were each exchanged for two F, at places that were sought with the learned potential PET-MAD and ranked in r²SCAN+rVV10. That layer is an oxyfluoride, with about a quarter of the F below the surface. Its back has the same ending, which is held too. The cell is Hf₃₆O₄₈F₄₈, over 131 Å², and 10.8 Å thick. Here only 45 atoms count as its back, and the rest are free.", "known_errors": "This is one trajectory, and no yield or mean. The first collision changes smoothly with the aim and the energy, but what leaves and what damage stays can change wholly with a shift of a few tenths of an Å, as a real surface's vibrations would bring. The surface is undamaged, where one under a plasma is soon disordered. The electrons stay in their ground state, so an ion's neutralisation energy and any heating of the electrons are left out. Along the part of its path that lies no more than 1 Å outside the slab, Lindhard and Scharff's formula puts the projectile's loss to them at 2.6 eV (10% of its energy), which is only a rough guide for so slow an atom, and ignores the slab's gap, which should lessen it. The usual cells' sizes and frictions were tested with the learned potential NEP89 and a ZBL repulsion, on 780 impacts of Ar at 25 to 75 eV on 13 surfaces, against cells of about 800 to 1,500 atoms, which for the amorphous ones were wider but no deeper. The projectile's fate was the same in 97%, and the energy that it kept differed by a mean 0.4% of the impact's. Where either cell lost an atom off its top, both lost as many in about 70%. The counts of broken bonds differed by 28% of their mean. This sort of impact hasn't been checked against measurements.", "depths": "Depths count down from the host's top, which is the highest atom of its own elements in the slab at rest, outside any loose molecule, and are negative above that. Bonds are judged by distance.", "first_atoms_near_the_line_of_flight_in_r²SCAN": [{"atom": "F", "depth_Å": -0.96, "off_the_line_by_Å": 1.72, "bonded_to": "2 Hf", "its_shortest_bond_Å": 2.0, "Bader_charge_e": -0.71}, {"atom": "Hf", "depth_Å": 0.48, "off_the_line_by_Å": 1.09, "bonded_to": "3 O and 4 F", "its_shortest_bond_Å": 1.96, "Bader_charge_e": 2.69}, {"atom": "O", "depth_Å": 0.09, "off_the_line_by_Å": 1.88, "bonded_to": "3 Hf", "its_shortest_bond_Å": 1.96, "Bader_charge_e": -1.25}, {"atom": "F", "depth_Å": -0.33, "off_the_line_by_Å": 1.53, "bonded_to": "3 Hf", "its_shortest_bond_Å": 2.05, "Bader_charge_e": -0.75}], "the_trajectory_in_r²SCAN": {"fs": 252, "steps": 113, "the_projectile's_greatest_depth_Å": -1.04, "its_closest_approaches_Å": {"F": 1.72, "Hf": 1.88, "O": 2.16}, "what_came_clear": [{"what": "Ar", "through": "the top", "clear_after_fs": 192, "kinetic_energy_far_away_eV": 2.78, "degrees_from_the_normal": 26, "turned_by_degrees": 124, "cost_of_the_rest_of_its_way_when_taken_out_eV": 0.01}], "greatest_kinetic_energy_of_one_of_the_slab's_atoms_eV": {"O": {"in_the_trajectory": 0.72, "from_a_head-on_collision_of_two_free_atoms": 20.42}, "Hf": {"in_the_trajectory": 1.59, "from_a_head-on_collision_of_two_free_atoms": 14.94}, "F": {"in_the_trajectory": 6.85, "from_a_head-on_collision_of_two_free_atoms": 21.84}}, "where_the_energy_is_at_the_end_eV": {"the_motion_of_all_that_left": 2.78, "the_motion_of_all_that_stayed": 7.63, "potential_energy": 9.74, "taken_up_by_friction": 5.27, "lost_by_the_total's_error": -0.42}, "some_steps": {"columns": ["fs", "the projectile's depth, Å", "its kinetic energy, eV", "its nearest atom, Å", "the slab's kinetic energy, eV", "the potential energy, eV"], "rows": [[1.2, -3.99, 25.02, "F 3.24", 0.0, -0.02], [7.1, -3.42, 24.95, "F 2.72", 0.0, 0.06], [13.0, -2.87, 24.39, "F 2.27", 0.02, 0.61], [19.0, -2.32, 22.78, "F 2.00", 0.31, 1.92], [25.1, -1.81, 20.93, "F 2.06", 1.33, 2.75], [31.5, -1.36, 16.08, "Hf 1.94", 1.65, 7.3], [34.3, -1.22, 13.59, "Hf 1.88", 1.68, 9.79], [40.3, -1.06, 11.27, "F 1.85", 3.25, 10.53], [63.5, -1.23, 4.57, "F 2.14", 8.8, 11.6], [95.8, -2.11, 2.94, "F 2.79", 7.91, 13.4], [149.5, -3.85, 2.78, "F 3.20", 8.75, 11.53], [185.5, -5.04, 2.79, "F 3.54", 9.86, 9.42], [227.5, null, null, null, 7.05, 10.94]]}}, "the_hardest_collision": {"about": "The step with the greatest force on the projectile, before anything had left. Its potential energy counts from the slab at rest and the projectile far away, and is a single point in each method on r²SCAN's structures.", "fs": 34.3, "depth_Å": -1.22, "nearest_atom": "Hf", "distance_Å": 1.88, "r²SCAN_force_eV_per_Å": 25.5, "the_projectile's_kinetic_energy_eV": 13.59, "potential_energy_eV": {"r²SCAN": 9.79, "r²SCAN+rVV10": 9.56, "PBEsol": 9.23, "RPBE": 10.85}, "the_methods'_spread": "1.62 eV, which is 6% of the impact's energy"}, "afterwards": {"about": "The slab was relaxed in r²SCAN to forces of 0.06 eV/Å, which can leave a few tenths of an eV of strain. The lasting energy is that of this slab, and of each atom or group that was taken out, relaxed and at rest, over the untouched slab's and the free projectile's. The other methods' are single points on r²SCAN's structures. Each atom's places are those of its periodic image that began nearest the first contact, which needn't be the one that was pushed.", "lasting_energy_eV (negative is downhill)": {"r²SCAN": 1.01, "r²SCAN+rVV10": 0.97, "PBEsol": 0.95, "RPBE": 1.26}, "methods_on_its_sign": "they agree", "starting_places_with_no_like_atom_within_1_Å": "1 F", "the_furthest_moves_of_over_1_Å": ["F from -3.76 0.47 1.19 to -5.23 2.20 0.76", "F from -5.38 2.56 0.96 to -6.05 4.63 0.94"]}, "starting_structure": {"about": "36 atoms at and beneath the first contact, relaxed in r²SCAN. All places are in Cartesian Å, with x and y from the aim, and z from the host's top. The line of flight crosses x = y = 0 at z = 3.78.", "cell": [[11.87, 0.0, 0.0], [-4.945, 11.033, 0.0], [0.0, 0.0, 24.8]], "r²SCAN_gap_on_these_k-points_eV": 5.22, "atoms": ["F -0.35 3.53 1.78", "F -1.01 -3.82 1.78", "F -3.76 0.47 1.19", "F 1.84 -3.21 1.19", "F 0.22 -1.12 0.96", "F 2.80 -0.61 0.89", "F -2.80 3.07 0.89", "F 1.07 1.84 0.64", "F -5.19 -1.84 0.64", "F -2.29 -2.15 0.33", "F 3.97 1.53 0.33", "Hf -0.69 3.01 0.00", "Hf -1.35 -4.34 0.00", "O -1.52 1.18 -0.09", "Hf 1.99 -2.06 -0.30", "Hf -3.61 1.62 -0.29", "Hf -1.10 -0.69 -0.48", "F -0.04 -2.76 -0.73", "Hf 2.21 1.47 -0.98", "Hf -4.06 -2.20 -0.98", "F 0.90 -0.24 -1.08", "O -3.17 -0.35 -1.21", "O 3.35 -0.26 -1.43", "O -2.25 3.42 -1.43", "O -2.91 -3.94 -1.43", "O 0.46 2.26 -1.71", "O -1.10 -1.10 -2.42", "O 1.71 -2.06 -2.73", "O -3.90 1.61 -2.73", "O 2.50 1.56 -3.08", "O -3.77 -2.12 -3.07", "Hf -2.79 -0.16 -3.35", "O -1.51 1.39 -3.54", "Hf 0.44 2.02 -3.77", "Hf -0.03 -2.00 -3.97", "O 0.94 -0.04 -4.25"]}, "run_times": ["r²SCAN relaxation in VASP (132 atoms): 1,731 s on 32 vCPUs (AMD EPYC).", "single points of a free atom or molecule in VASP, in several spin states (r²SCAN) (1 atoms): 32 s on 16 vCPUs (AMD EPYC).", "a leg of a r²SCAN trajectory in VASP, 2 runs (133 atoms): 3,579 to 7,287 s each on 32 vCPUs (AMD EPYC).", "r²SCAN relaxation in VASP, after an impact (132 atoms): 3,950 s on 32 vCPUs (AMD EPYC).", "single points in VASP (r²SCAN, r²SCAN+rVV10, PBEsol, RPBE), 3 runs (132 to 133 atoms): 383 to 530 s each on 32 vCPUs (AMD EPYC, Intel Xeon).", "single points of a free atom or molecule in VASP, in several spin states (r²SCAN, r²SCAN+rVV10, PBEsol, RPBE) (1 atoms): 54 s on 16 vCPUs (AMD EPYC).", "r²SCAN single point in VASP, with Bader's charges by critic2 (132 atoms): 262 s on 32 vCPUs (AMD EPYC)."]}